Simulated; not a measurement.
{"formula": "Sr4N2AtBr", "space_group": "R-3m", "property": "band gap", "method": {"name": "HSE06, without phonons or spin–orbit coupling, but for the values that name the coupling", "program": "dft", "known_error": "We have no test against measurement on compounds of Po or At, and in our tests on 56 of Tl, Pb or Bi, HSE06 without spin–orbit coupling missed the measured gap by 0.5 eV on average, and was usually too wide."}, "notes": ["The change that spin–orbit coupling makes to the gap is from HSE06 made self-consistent with it.", "In our tests on 16 gaps under 4 eV, HSE06 with the coupling was 0.2 eV narrower than measured on average, and it can be 1 eV narrower in an ionic crystal.", "Coordinates of k are in the reciprocal axes of the conventional cell.", "The remaining notes are on the crystal's structure and ground state.", "Nearly all the compounds of At from which the hull is built are copies of like elements' compounds, so a missing competing phase is likelier than usual.", "Spin–orbit coupling, left out unless a result names it, is strong in At. In our r²SCAN tests it raised four astatides' formation energies by 0.2 eV per At atom, lowered KAtF₄'s by as much, and narrowed the astatides' gaps by up to 0.9 eV."], "values": {"band_gap_eV": 2.68, "gap_type": "indirect", "valence_top_at": "zone-boundary point k = (0, 0.5, 1)", "conduction_bottom_at": "Γ", "least_direct_gap_eV": 2.76, "least_direct_gap_at": "Γ", "band_gap_with_spin_orbit_eV": 1.94, "gap_type_with_spin_orbit": "direct, or nearly so", "least_direct_gap_with_spin_orbit_eV": 1.94}, "structure": {"cell": {"a": 3.975, "c": 45.403}, "sites": [["Sr", "6c", 0, 0, 0.1163], ["Sr", "6c", 0, 0, 0.3916], ["N", "6c", 0, 0, 0.246], ["At", "3a", 0, 0, 0], ["Br", "3b", 0, 0, 0.5]], "relaxed_in": "r²SCAN+rVV10", "starting_structure": "a guess, made by putting other elements into another crystal's structure, with its cell estimated from like compounds, by learned potentials and a fit to DFT's volumes"}, "ground_state": {"method": "r²SCAN+rVV10", "program": "dft", "energy_above_hull_meV_per_atom": 4, "band_gap_eV": 2.2, "band_gap_with_spin_orbit_eV": 1.71, "magnetic_order": "none"}, "run_times": {"this_property": ["HSE06 single point with band energies, 2 runs (8 atoms): 9 s (25 k-points, bands at 1 k-point) and 25 s (49 k-points, bands at 3 k-points) on 16 vCPUs (Intel Xeon).", "HSE06+SOC single point with band energies (8 atoms, 25 k-points, bands at 1 k-point): 2.3 min on 16 vCPUs (Intel Xeon).", "Together these used 46 vCPU-minutes."]}}